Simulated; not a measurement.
{"series": "N at the Σ3 (112)[1-10] symmetric tilt boundary of fcc metals", "what_changes": "the host", "about": "These values are gathered from the members' own records, and the series may have further members that aren't given here. A pair of members is compared in the methods that have both. The methods disagree on it if two put it in opposite orders, each by more than any stated margin, and it's otherwise too close to tell if one is within that margin. Signs are counted likewise. A percentage is null where the mean size is within the margin. Agreement between methods doesn't show that they're right.", "quantities": [{"quantity": "segregation energy, in eV: the guest's lowest form at the boundary less its lowest in the bulk, so negative where it's bound", "methods_and_checks": ["r²SCAN relaxations, from a learned potential's search, with the other methods as single points on those structures, scaled to their own lattices. They're at 0 K, with one guest in a small periodic cell. In our tests on 14 cases in metals, twice the area moved the lowest segregation energy by 0.04 eV on average (6% of the mean size, and at most 0.20 eV), and the change in the work of separation by 0.05 eV on average (5% of the mean size, and at most 0.39 eV). Harder searches on other potentials found a form over 0.05 eV lower, in the bulk or at the boundary, in none of 40 random cases, and on the faces in 1 of 40. This sort missed its lab check, of segregation energies in metals. Differences between guests' enthalpies in one metal were off by 0.43 eV, or 139% of their measured size. The median of three of our higher-energy boundaries stood for a polycrystal. Ours is the lowest site's energy at 0 K, while a measurement is made hot, and averages over many sites."], "members": [{"member": "Cu", "r²SCAN": -0.39, "PBEsol": -0.37, "RPBE": -0.3}, {"member": "Rh", "r²SCAN": -0.79, "PBEsol": -0.74, "RPBE": -0.65}, {"member": "Ir", "r²SCAN": -0.65, "PBEsol": -0.83, "RPBE": -0.59}], "agreement": {"margin": 0.05, "all methods": {"on_each_member's_sign": {"agree": 3, "disagree": 0}, "on_each_pair's_order": {"agree": 2, "disagree": 1}}, "PBEsol against r²SCAN": {"on_each_member's_sign": {"agree": 3, "disagree": 0}, "on_each_pair's_order": {"agree": 2, "disagree": 1}, "mean_difference": -0.0367, "mean_absolute_difference_as_percent_of_the_mean_size": 13.7, "mean_absolute_difference_in_changes_between_members_as_percent_of_their_mean_size": 57.5}, "RPBE against r²SCAN": {"on_each_member's_sign": {"agree": 3, "disagree": 0}, "on_each_pair's_order": {"agree": 3, "disagree": 0}, "mean_difference": 0.0967, "mean_absolute_difference_as_percent_of_the_mean_size": 15.8, "mean_absolute_difference_in_changes_between_members_as_percent_of_their_mean_size": 20.0}}}, {"quantity": "change in the ideal work of separation, in eV for each guest, when the boundary is parted into two free faces, with the guest in its lowest form on or just under either face", "methods_and_checks": ["r²SCAN relaxations, from a learned potential's search, with the other methods as single points on those structures, scaled to their own lattices. They're at 0 K, with one guest in a small periodic cell. In our tests on 14 cases in metals, twice the area moved the lowest segregation energy by 0.04 eV on average (6% of the mean size, and at most 0.20 eV), and the change in the work of separation by 0.05 eV on average (5% of the mean size, and at most 0.39 eV). Harder searches on other potentials found a form over 0.05 eV lower, in the bulk or at the boundary, in none of 40 random cases, and on the faces in 1 of 40. This sort passed its lab check, of the sign of a guest's effect on cohesion in metals. Most of those measurements are loose, and the size of the change is unchecked."], "members": [{"member": "Cu", "r²SCAN": -0.81, "PBEsol": -0.86, "RPBE": -0.75}, {"member": "Rh", "r²SCAN": -1.64, "PBEsol": -1.68, "RPBE": -1.7}, {"member": "Ir", "r²SCAN": -2.82, "PBEsol": -2.75, "RPBE": -2.88}], "agreement": {"margin": 0.05, "all methods": {"on_each_member's_sign": {"agree": 3, "disagree": 0}, "on_each_pair's_order": {"agree": 3, "disagree": 0}}, "PBEsol against r²SCAN": {"on_each_member's_sign": {"agree": 3, "disagree": 0}, "on_each_pair's_order": {"agree": 3, "disagree": 0}, "mean_difference": -0.00667, "mean_absolute_difference_as_percent_of_the_mean_size": 3.0, "mean_absolute_difference_in_changes_between_members_as_percent_of_their_mean_size": 6.0}, "RPBE against r²SCAN": {"on_each_member's_sign": {"agree": 3, "disagree": 0}, "on_each_pair's_order": {"agree": 3, "disagree": 0}, "mean_difference": -0.02, "mean_absolute_difference_as_percent_of_the_mean_size": 3.4, "mean_absolute_difference_in_changes_between_members_as_percent_of_their_mean_size": 6.0}}}]}